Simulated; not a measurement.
{"series": "Thermal ALD on Mo₃Si(110) from MoO2Cl2", "what_changes": "the co-reactant", "about": "These values are gathered from the members' own records, and the series may have further members that aren't given here. A pair of members is compared in the methods that have both. The methods disagree on it if two put it in opposite orders, each by more than any stated margin, and it's otherwise too close to tell if one is within that margin. Signs are counted likewise. A percentage is null where the mean size is within the margin. Agreement between methods doesn't show that they're right.", "quantities": [{"quantity": "the width of the film's window of self-limited growth up to 400 °C, in K (25 for each temperature in it)", "methods_and_checks": ["Our own mean-field simulations of thermal ALD on one face of the film, every 25 °C from 50 to 650 °C, with rate constants from plane-wave DFT: rev-vdW-DF2's structures and vibrations, and each functional's single points. Doses are 10 Pa of the precursor for 2 s and 100 Pa of each co-reactant for 10 s. optB88-vdW is close kin to rev-vdW-DF2, and RPBE has no dispersion, which can give a molecule a false barrier to landing. The model has only the film's own surface and buries free carbon only where a quantity says so, so it can miss the decomposition that ends a real window. It assumes that by-products never return, so that an uphill cycle can run, that a dose of Si or B limits itself, and that just one layer of a compound film can react in a cycle, and mixes freely. It also assumes that H and a co-reactant's own species don't crowd the precursor's, though in DFT's layers they do. Many windows rest on that, so a note gives rev-vdW-DF2's value with shared crowding where it differs. Each cycle has its own list of steps, whose choice can change a carbon-bearing precursor's growth hundreds of times, and decide whether there is any. A full layer can jam, since a step's products need their whole size in it, which can give a false lack of growth. Growth can be very sensitive to those sizes: making one residue 7% smaller cut one cycle's a hundredfold, and giving fragments that differ only in H their own sizes, in place of one, moved some onsets by over 200 K, in several functionals alike. Growth counts as the film's where it's near its composition, the precursor doesn't go on depositing with its residues, and no one foreign solid stays favoured, with over one atom a nm² of its foreign elements on the face, through all the doses (in unlimited growth, the precursor's) of the last cycle, or of most of the last ones where they swing. One usually is after some dose, so a real film may be impure. Growth doesn't count as self-limited where a longer dose of the precursor, or of a co-reactant with Al or Zn, was found to raise the deposit steeply, to several layers. All four functionals put every checked deposition from a halide, a carbonyl or RuO4 too far uphill, by about half of its enthalpy's mean size, so a lack of growth, or etching, may be false even where they agree. This model missed our pass mark against published processes (70% of each outcome right, and temperatures within 50 K, better than guessing their median and 75% in order). So did an earlier version, whose cases guided its changes. It ran at its own doses, on flat faces, and is fitted to no case, but wasn't built blind to any. Growth counted, self-limited or not, at any temperature that the paper tried, unless one foreign solid stayed favoured. The figures are rev-vdW-DF2's. Its new cases are too few for a pass. Of 6 processes that grew the metal, it grew it in 3, but all of those are just old cases with one more dose. In 6 that grew an oxide or a nitride, it grew no metal, but nothing else either. For 7 precursors, its temperatures of decomposition were a mean 219 K from the published ones (42% of the absolute temperature; +162 K with its sign), or 120 K (23%; +40 K) if their carbon can become graphite, against 85 K for guessing their median. Many of the published ones are only upper bounds, and one is disputed. On the old cases, which are no test of the changes, it grew the metal in 19 of the 24 that did (RPBE in 4, and rev-vdW-DF2 in 2 if every adsorbate crowds every other), and wrongly in 3 of the 11 that didn't. It was off by 78 K (16%; +58 K) in 18 lowest reported temperatures of growth, against 47 K for guessing, and by 267 K (50%; +255 K) in 8 of decomposition, or 126 K (24%; +37 K) with graphite, against 86 K. Temperatures outside 50 to 650 °C count as those ends, and without graphite 9 of the 15 precursors didn't decompose below 650 °C. Most of the processes that grew the metal burn the ligands of Ru, Rh or Ir, and none confirms the model's growth from a chloride, or of a silicide or an aluminide. The model also missed our pass mark on published processes for Co, Cu, Ni, Pt, W and four nitrides, with no silicide or aluminide among them. They were listed beforehand, but the model was then changed after runs on closely related cycles, and a few weren't calculated. In rev-vdW-DF2 it grew the metal in 13 of 15 that did (7 if every adsorbate crowds every other, and 4 in RPBE), though two of those were only a Cu precursor's own decomposition. The count stayed at 13 until more of nitrogen's steps were added, which made it 14, but that came after these results had been seen, so the gain is no test. It grew the metal in just 2 of 12 more that had been set aside as poorer tests. It grew a conducting nitride in 2 of 10 that did, and only from 450 °C. Of 28 that gave an oxide, another nitride or nothing, it wrongly grew the conductor in 11 (4 with that crowding), and nothing in 14. With O₂ or O₃ as the only co-reactant, all 12 processes of Co, Cu, Ni and W really gave oxides, but it gave the metal in 7. It was off by a mean 122 K (23% of the absolute temperature; +89 K with its sign) in 11 lowest reported temperatures of growth, most of all on the nitrides, against 79 K for guessing their median. In 11 temperatures of decomposition, many only bounds and none on Cu or Ni, it was off by 264 K (51%; +264 K), or 135 K (26%; +84 K) with graphite, against 66 K. Those figures count as 650 °C the 2 that didn't grow below that, and the 7 that didn't decompose (1 with graphite)."], "members": [{"member": "Si2Cl6 and then H2", "note": "SiO leaves as fast as its vapour pressure in the model allows at 550 to 650 °C in rev-vdW-DF2; 550 to 650 °C in optB88-vdW; 425 °C in RPBE. That rate is an upper bound, and the pressure can be several powers of ten off, so any etching, onset or end of growth there is unsure. At 350 to 400 °C in rev-vdW-DF2; 350 °C in optB88-vdW the cycles don't settle, but swing, and their mean is given. Such swings need the model's uniform layer, and may not be real. In rev-vdW-DF2 at 300 to 400 °C a dose converts or removes nearly all of the main solid in the one layer within reach, so with a deeper reach it might go on. Near or below the simulated amounts of O*, DFT's layers rebuild the face or react, so their saturation is unsure, and a real face may go on reacting.", "rev-vdW-DF2": 0.0, "r²SCAN+rVV10": 0.0, "optB88-vdW": 0.0, "RPBE": 0.0}, {"member": "Si2H6", "note": "SiO leaves as fast as its vapour pressure in the model allows at 550 to 650 °C in rev-vdW-DF2; 550 to 650 °C in optB88-vdW; 425 to 550 °C in RPBE. That rate is an upper bound, and the pressure can be several powers of ten off, so any etching, onset or end of growth there is unsure. Near or below the simulated amounts of O*, DFT's layers rebuild the face or react, so their saturation is unsure, and a real face may go on reacting.", "rev-vdW-DF2": 0.0, "r²SCAN+rVV10": 0.0, "optB88-vdW": 0.0, "RPBE": 0.0}, {"member": "Si3H8", "note": "SiO leaves as fast as its vapour pressure in the model allows at 550 to 650 °C in rev-vdW-DF2; 550 to 650 °C in optB88-vdW; 425 to 550 °C in RPBE. That rate is an upper bound, and the pressure can be several powers of ten off, so any etching, onset or end of growth there is unsure. Near or below the simulated amounts of O*, DFT's layers rebuild the face or react, so their saturation is unsure, and a real face may go on reacting.", "rev-vdW-DF2": 0.0, "r²SCAN+rVV10": 0.0, "optB88-vdW": 0.0, "RPBE": 0.0}, {"member": "SiCl4 and then H2", "note": "SiO leaves as fast as its vapour pressure in the model allows at 550 to 650 °C in rev-vdW-DF2; 575 to 650 °C in optB88-vdW; 425 °C in RPBE. That rate is an upper bound, and the pressure can be several powers of ten off, so any etching, onset or end of growth there is unsure. At 325 °C in optB88-vdW the cycles don't settle, but swing, and their mean is given. Such swings need the model's uniform layer, and may not be real. Up to 400 °C the film is etched as MoOCl3 in only some functionals (400 °C in optB88-vdW), so that may be their error. In rev-vdW-DF2 at 325 °C a dose converts or removes nearly all of the main solid in the one layer within reach, so with a deeper reach it might go on. Near or below the simulated amounts of O*, DFT's layers rebuild the face or react, so their saturation is unsure, and a real face may go on reacting.", "rev-vdW-DF2": 0.0, "r²SCAN+rVV10": 0.0, "optB88-vdW": 0.0, "RPBE": 0.0}, {"member": "SiH2Cl2", "note": "SiO leaves as fast as its vapour pressure in the model allows at 550 to 650 °C in rev-vdW-DF2; 550 to 650 °C in optB88-vdW; 425 to 550 °C in RPBE. That rate is an upper bound, and the pressure can be several powers of ten off, so any etching, onset or end of growth there is unsure. Near or below the simulated amounts of O*, DFT's layers rebuild the face or react, so their saturation is unsure, and a real face may go on reacting.", "rev-vdW-DF2": 0.0, "r²SCAN+rVV10": 0.0, "optB88-vdW": 0.0, "RPBE": 0.0}, {"member": "SiH2I2", "note": "MoO2I2 or SiO leaves as fast as its vapour pressure in the model allows at 550 to 650 °C in rev-vdW-DF2; 100 and 550 to 650 °C in optB88-vdW; 425 to 550 °C in RPBE. That rate is an upper bound, and the pressure can be several powers of ten off, so any etching, onset or end of growth there is unsure. Near or below the simulated amounts of O*, DFT's layers rebuild the face or react, so their saturation is unsure, and a real face may go on reacting.", "rev-vdW-DF2": 0.0, "r²SCAN+rVV10": 0.0, "optB88-vdW": 0.0, "RPBE": 0.0}, {"member": "SiH3CH3", "note": "SiO leaves as fast as its vapour pressure in the model allows at 550 to 650 °C in rev-vdW-DF2; 550 to 650 °C in optB88-vdW; 425 to 550 °C in RPBE. That rate is an upper bound, and the pressure can be several powers of ten off, so any etching, onset or end of growth there is unsure. Near or below the simulated amounts of O*, DFT's layers rebuild the face or react, so their saturation is unsure, and a real face may go on reacting.", "rev-vdW-DF2": 0.0, "r²SCAN+rVV10": 0.0, "optB88-vdW": 0.0, "RPBE": 0.0}, {"member": "SiH3Cl", "note": "SiO leaves as fast as its vapour pressure in the model allows at 550 to 650 °C in rev-vdW-DF2; 550 to 650 °C in optB88-vdW; 425 to 550 °C in RPBE. That rate is an upper bound, and the pressure can be several powers of ten off, so any etching, onset or end of growth there is unsure. Near or below the simulated amounts of O*, DFT's layers rebuild the face or react, so their saturation is unsure, and a real face may go on reacting.", "rev-vdW-DF2": 0.0, "r²SCAN+rVV10": 0.0, "optB88-vdW": 0.0, "RPBE": 0.0}, {"member": "SiH3N(CH3)2", "note": "SiO leaves as fast as its vapour pressure in the model allows at 550 to 650 °C in rev-vdW-DF2; 550 to 650 °C in optB88-vdW; 425 to 550 °C in RPBE. That rate is an upper bound, and the pressure can be several powers of ten off, so any etching, onset or end of growth there is unsure. Near or below the simulated amounts of O*, DFT's layers rebuild the face or react, so their saturation is unsure, and a real face may go on reacting.", "rev-vdW-DF2": 0.0, "r²SCAN+rVV10": 0.0, "optB88-vdW": 0.0, "RPBE": 0.0}, {"member": "SiH4", "note": "SiO leaves as fast as its vapour pressure in the model allows at 550 to 650 °C in rev-vdW-DF2; 550 to 650 °C in optB88-vdW; 425 to 550 °C in RPBE. That rate is an upper bound, and the pressure can be several powers of ten off, so any etching, onset or end of growth there is unsure. Near or below the simulated amounts of O*, DFT's layers rebuild the face or react, so their saturation is unsure, and a real face may go on reacting.", "rev-vdW-DF2": 0.0, "r²SCAN+rVV10": 0.0, "optB88-vdW": 0.0, "RPBE": 0.0}, {"member": "SiH4 and then H2", "note": "SiO leaves as fast as its vapour pressure in the model allows at 550 to 650 °C in rev-vdW-DF2; 550 to 650 °C in optB88-vdW; 425 to 550 °C in RPBE. That rate is an upper bound, and the pressure can be several powers of ten off, so any etching, onset or end of growth there is unsure. At 150 °C in optB88-vdW the cycles don't settle, but swing, and their mean is given. Such swings need the model's uniform layer, and may not be real. In rev-vdW-DF2 at 400 °C a dose converts or removes nearly all of the main solid in the one layer within reach, so with a deeper reach it might go on. Near or below the simulated amounts of O*, DFT's layers rebuild the face or react, so their saturation is unsure, and a real face may go on reacting.", "rev-vdW-DF2": 0.0, "r²SCAN+rVV10": 0.0, "optB88-vdW": 0.0, "RPBE": 0.0}, {"member": "SiHCl3 and then H2", "note": "SiO leaves as fast as its vapour pressure in the model allows at 550 to 650 °C in rev-vdW-DF2; 550 to 650 °C in optB88-vdW; 425 to 500 °C in RPBE. That rate is an upper bound, and the pressure can be several powers of ten off, so any etching, onset or end of growth there is unsure. At 275 to 375 °C in rev-vdW-DF2; 350 °C in optB88-vdW the cycles don't settle, but swing, and their mean is given. Such swings need the model's uniform layer, and may not be real. In rev-vdW-DF2 at 300 to 400 °C a dose converts or removes nearly all of the main solid in the one layer within reach, so with a deeper reach it might go on. Near or below the simulated amounts of O*, DFT's layers rebuild the face or react, so their saturation is unsure, and a real face may go on reacting.", "rev-vdW-DF2": 0.0, "r²SCAN+rVV10": 0.0, "optB88-vdW": 0.0, "RPBE": 0.0}], "agreement": {"margin": 25.0, "all methods but RPBE": {"on_each_member's_sign": {"agree": 0, "disagree": 0, "too_close_to_tell": 12}, "on_each_pair's_order": {"agree": 0, "disagree": 0, "too_close_to_tell": 66}}, "all methods": {"on_each_member's_sign": {"agree": 0, "disagree": 0, "too_close_to_tell": 12}, "on_each_pair's_order": {"agree": 0, "disagree": 0, "too_close_to_tell": 66}}, "r²SCAN+rVV10 against rev-vdW-DF2": {"on_each_member's_sign": {"agree": 0, "disagree": 0, "too_close_to_tell": 12}, "on_each_pair's_order": {"agree": 0, "disagree": 0, "too_close_to_tell": 66}, "mean_difference": 0.0, "mean_absolute_difference_as_percent_of_the_mean_size": null, "mean_absolute_difference_in_changes_between_members_as_percent_of_their_mean_size": null}, "optB88-vdW against rev-vdW-DF2": {"on_each_member's_sign": {"agree": 0, "disagree": 0, "too_close_to_tell": 12}, "on_each_pair's_order": {"agree": 0, "disagree": 0, "too_close_to_tell": 66}, "mean_difference": 0.0, "mean_absolute_difference_as_percent_of_the_mean_size": null, "mean_absolute_difference_in_changes_between_members_as_percent_of_their_mean_size": null}, "RPBE against rev-vdW-DF2": {"on_each_member's_sign": {"agree": 0, "disagree": 0, "too_close_to_tell": 12}, "on_each_pair's_order": {"agree": 0, "disagree": 0, "too_close_to_tell": 66}, "mean_difference": 0.0, "mean_absolute_difference_as_percent_of_the_mean_size": null, "mean_absolute_difference_in_changes_between_members_as_percent_of_their_mean_size": null}}}]}